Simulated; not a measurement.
{"series": "Adsorption of chlorinating gases on Si₀.₅Ge₀.₅(100)-(2×1), with one H on each dimer atom", "what_changes": "the gas", "about": "These values are gathered from the members' own records, and the series may have further members that aren't given here. A pair of members is compared in the methods that have both. The methods disagree on it if two put it in opposite orders, each by more than any stated margin, and it's otherwise too close to tell if one is within that margin. Signs are counted likewise. A percentage is null where the mean size is within the margin. Agreement between methods doesn't show that they're right.", "quantities": [{"quantity": "adsorption energy, in eV", "methods_and_checks": ["Plane-wave PAW DFT, with one adsorbate in a periodic slab's cell. A learned potential proposed the poses, r²SCAN+rVV10 relaxed the best, and the other functionals took its lowest structure, which they relaxed again on metals and left as it was elsewhere, so another form may be lower in them. Each value is for the lowest structure found in which the adsorbate stays whole, counted from the clean slab and the free adsorbate, and is negative for binding. A member that reacted in every start, or in effect in its lowest structure, is missing. Reactions weren't searched for and no barrier was calculated, so a member with no remark on a lower product may be only metastable too. Members can also differ in their cell, as each one's coverage shows, and unlike surfaces in their slab's thickness and in how fully they're ended."], "members": [{"member": "HCl", "note": "0.8 per nm²; no bond to the surface; its class is unchecked against measurements", "r²SCAN+rVV10": -0.2, "rev-vdW-DF2": -0.19, "RPBE-D3": -0.19, "HSE06-D3": -0.25, "ωB97M-V": -0.22}, {"member": "Cl2", "note": "0.8 per nm²; Cl partly bonded to the surface's H at 2.02 Å; the search also met a lower product of a reaction, at -3.45 eV in r²SCAN+rVV10; its class is unchecked against measurements", "r²SCAN+rVV10": -0.3, "rev-vdW-DF2": -0.33, "RPBE-D3": -0.27, "HSE06-D3": -0.3, "ωB97M-V": -0.12}, {"member": "BCl3", "note": "0.8 per nm²; no bond to the surface; its class is unchecked against measurements", "r²SCAN+rVV10": -0.29, "rev-vdW-DF2": -0.27, "RPBE-D3": -0.28, "HSE06-D3": -0.39, "ωB97M-V": -0.36}, {"member": "SOCl2", "note": "0.8 per nm²; no bond to the surface; the search also met a lower product of a reaction, at -1.64 eV in r²SCAN+rVV10; its class is unchecked against measurements", "r²SCAN+rVV10": -0.36, "rev-vdW-DF2": -0.33, "RPBE-D3": -0.33, "HSE06-D3": -0.45, "ωB97M-V": -0.42}], "agreement": {"margin": 0.05, "all methods": {"on_each_member's_sign": {"agree": 4, "disagree": 0}, "on_each_pair's_order": {"agree": 2, "disagree": 2, "too_close_to_tell": 2}}, "rev-vdW-DF2 against r²SCAN+rVV10": {"on_each_member's_sign": {"agree": 4, "disagree": 0}, "on_each_pair's_order": {"agree": 4, "disagree": 0, "too_close_to_tell": 2}, "mean_difference": 0.0075, "mean_absolute_difference_as_percent_of_the_mean_size": 7.8, "mean_absolute_difference_in_changes_between_members_as_percent_of_their_mean_size": 38.8}, "RPBE-D3 against r²SCAN+rVV10": {"on_each_member's_sign": {"agree": 4, "disagree": 0}, "on_each_pair's_order": {"agree": 4, "disagree": 0, "too_close_to_tell": 2}, "mean_difference": 0.02, "mean_absolute_difference_as_percent_of_the_mean_size": 7.0, "mean_absolute_difference_in_changes_between_members_as_percent_of_their_mean_size": 16.3}, "HSE06-D3 against r²SCAN+rVV10": {"on_each_member's_sign": {"agree": 4, "disagree": 0}, "on_each_pair's_order": {"agree": 4, "disagree": 0, "too_close_to_tell": 2}, "mean_difference": -0.06, "mean_absolute_difference_as_percent_of_the_mean_size": 20.9, "mean_absolute_difference_in_changes_between_members_as_percent_of_their_mean_size": 69.4}, "ωB97M-V against r²SCAN+rVV10": {"on_each_member's_sign": {"agree": 4, "disagree": 0}, "on_each_pair's_order": {"agree": 4, "disagree": 1, "too_close_to_tell": 1}, "mean_difference": 0.0075, "mean_absolute_difference_as_percent_of_the_mean_size": 28.7, "mean_absolute_difference_in_changes_between_members_as_percent_of_their_mean_size": 161.2}}}]}